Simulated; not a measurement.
{"formula": "Ti8Ni3Ag", "space_group": "P4/mmm", "property": "plasma frequency and Fermi velocity", "method": {"name": "r²SCAN", "program": "The DFT code and BoltzTraP2 26.3.1", "known_error": "In our tests on 28 metals, its plasma frequencies missed the measured ones by 13% in the median and were mostly too high, most of all in the magnets Fe and FeSn, at 1.7 and 2.6 times the measured."}, "notes": ["BoltzTraP2 interpolated the bands from 1020 irreducible k-points. The sums over the Fermi surface are at 300 K, without spin–orbit coupling. The plasma frequency is Drude's, unscreened. All electrons are taken to have one mean free path λ, which isn't calculated. Correlations that make electrons heavier are left out.", "These are the figures of the magnetic order that is given, and can change much with that order."], "caution": "The crystal's structure or ground state is in some doubt; see the notes after the results.", "values": {"plasma_frequency_eV": 2.85, "rms_fermi_velocity_1e5_m_per_s": 2.76, "resistivity_times_mean_free_path_1e-16_ohm_m2": 18.0, "lowest_plasma_frequency_eV": 2.31, "highest_plasma_frequency_eV": 3.08, "resistivity_times_mean_free_path_along_best_axis_1e-16_ohm_m2": 15.3, "resistivity_times_mean_free_path_along_worst_axis_1e-16_ohm_m2": 27.3}, "structure": {"cell": {"a": 2.978, "c": 20.474}, "sites": [["Ti", "2g", 0, 0, 0.1634], ["Ti", "2g", 0, 0, 0.313], ["Ti", "2h", 0.5, 0.5, 0.0748], ["Ti", "2h", 0.5, 0.5, 0.4025], ["Ni", "1a", 0, 0, 0], ["Ni", "2h", 0.5, 0.5, 0.2389], ["Ag", "1b", 0, 0, 0.5]], "relaxed_in": "r²SCAN", "starting_structure": "a guess, made by putting other elements into another crystal's structure, and relaxing or resizing it with learned potentials"}, "ground_state": {"method": "r²SCAN", "program": "dft", "energy_above_hull_meV_per_atom": 0, "magnetic_order": "antiferromagnetic", "kind_of_order_is_decided_in_this_method": false}, "notes_on_the_results": {"notes": ["The plasma frequency is 3.08 eV in the ab plane and 2.31 along c, with a root mean square of 2.85. On their own k-mesh, these sums have 0.62 states per eV and atom at the Fermi level.", "The resistivity times λ is 15.3 × 10⁻¹⁶ Ω m² in the ab plane and 27.3 along c, with a harmonic mean of 18.0.", "The remaining notes are on the crystal's structure and ground state.", "The magnetic order is undecided, since the lowest states are too close to rank with confidence. Only some starts reach its moments, and DFT often gives such a metal moments that the real one lacks, so this one's may not be real."]}, "run_times": {"this_property": ["r²SCAN single point with band energies, 17 runs (24 atoms, 288 k-points, spin-polarised): from 1.9 min (bands at 40 k-points) to 4.8 min (bands at 255 k-points) on 16 vCPUs (AMD EPYC), summing to 65 min.", "BoltzTraP2, band interpolation and Boltzmann transport, 5 runs (24 atoms, 30 bands): from 5 s (40 irreducible k-points) to 15 s (1,020 irreducible k-points) on 4 vCPUs (AMD EPYC), summing to 39 s.", "Together these used 17 vCPU-hours."]}}